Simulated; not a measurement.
{"property": "nucleation of a metal on a surface: a small cluster, flat against heaped", "metal": "Pd", "atoms": 2, "substrate": "bare TiN(111), ending in Ti", "series": ["Pd clusters on bare TiN(111), ending in Ti, by the number of atoms", "Clusters of 2 atoms on bare TiN(111), ending in Ti, by the metal", "Clusters of 2 Pd atoms, by the substrate"], "slab": "The slab was cut from the bulk crystal, with 7 atomic layers, of which 4 are Ti. The lowest 3 are held at the bulk's places. A held layer of O covers its back. Its cell has 96 atoms. This slab's lowest state is magnetic in r²SCAN+rVV10, and more weakly so in RPBE, which wasn't checked against a measurement.", "method": "Plane-wave PAW DFT, with a dipole correction, a 3×3 k-mesh and 0.15 eV of Gaussian smearing, from which the energies are extrapolated to none. PBEsol (cutoff 510 eV) chose the structures. r²SCAN+rVV10 (570 eV) and RPBE (510 eV) relaxed those again wherever they give a value, with no wider search. All are on r²SCAN+rVV10's lattice. In the DFT code each final energy had a search for lower electronic states with collinear spins, which doesn't try every magnetic order. There is no spin–orbit, zero-point or thermal term, and no vibrations were calculated. The free atom is in each method's lowest state, which needn't be the real atom's.", "search": "The learned potentials PET-MAD-S v1.6.0 and PET-OMat-S v1.0.0 (with D3) and a third one relaxed 350 random, grown and altered starts, and any that split or came within 4.3 Å of its periodic image was dropped. PBEsol at 450 eV on a 2×2 k-mesh shifted off Γ began to relax 9 of their low structures, and went on with 4, of which 2 had the full settings. A potential also chose some of the relaxations' steps, but every structure here ends on DFT's own forces (at most 0.06 eV/Å, or 0.08 in the other relaxed methods).", "definitions": "A cluster is heaped if an atom sits on top of others, or stands over 1.2 Å above one and clearly further from the slab, so an upright one counts. Any other is called flat, and can be tilted, puckered or even three-dimensional. Either may be a saddle. One under which a bond of the slab has parted counts apart, as reacted. Reactions, alloying and defects weren't searched for. But for their difference, the energies are of the lower of flat and heaped, and a positive binding is a gain.", "known_errors": "This method missed our own marks against measurements. In r²SCAN+rVV10, dimers' binding on metals had a median error of 47% (0.09 eV; always guessing the measured median gives 34%), too strong in 6 of 14, with the right sign in 10 of 11 changes over 0.1 eV. Lone atoms' binding, nearly all on metals, had a median error of 26% (0.53 eV; always guessing the measured median gives 15%), too strong in 21 of 26, with the right sign in 48 of 62 changes over 0.1 eV. Whether the flat cluster of six is the lower gave the observed wetting in 50 of 59 pairs, and wrongly said 'wets' in 9 and 'does not wet' in 0, while guessing that metals alone are wetted gets 50. No nitride, silica or passivated face was among these. A search of twice the effort from another seed, on 25 random pairs of this sort, ended over 0.1 eV lower for 8 of 129 structures and as much higher for 1 (by at most 1.2 eV, or 11% of that one's binding against free atoms). It found 6 forms that the first hadn't, and missed 3. With a denser mesh (and a metal one layer thicker) or a wider sheet, the binding per atom of 12 clusters of four against free atoms moved by at most 0.09 eV (2%). Heaped less flat moved by at most 0.11 eV (10% of its mean size), but for one case whose new search missed the lowest heap, by 2.0 eV.", "doubts": ["Bulk Pd is magnetic in r²SCAN+rVV10 and RPBE, which the real metal isn't.", "Some of these results are doubtful; see the notes after them."], "energies_eV": {"binding per atom, against lone adatoms": {"PBEsol": 0.09, "r²SCAN+rVV10": 0.06, "RPBE": 0.04}, "binding of the last atom, against a lone adatom": {"PBEsol": 0.17, "r²SCAN+rVV10": 0.12, "RPBE": 0.09}, "energy per atom over the bulk metal": {"PBEsol": -0.67, "r²SCAN+rVV10": -0.63, "RPBE": -0.95}, "binding per atom, against free atoms": {"PBEsol": 5.12, "r²SCAN+rVV10": 5.07, "RPBE": 4.04}}, "agreement_on_the_sign": {"binding per atom, against lone adatoms": "too close to tell, as a value is within 0.04 eV of zero"}, "forms_not_found": {"heaped": "Of the heaped structures that PBEsol followed, 1 became flat."}, "structures_in_PBEsol": {"surface_cell_ang": [[10.35, 0.0], [-5.17, 8.96]], "flat": {"shape": "a line", "raised_atoms": 0, "distances_between_neighbours_ang": [2.88], "each_atom's_nearest_in_the_slab_ang": ["Ti 2.51, Ti 2.55, Ti 2.60", "Ti 2.51, Ti 2.55, Ti 2.59"], "heights_over_the_clean_slab's_highest_atom_but_H_ang": [1.91, 1.91], "largest_move_of_a_slab_atom_but_H_ang": 0.03, "bader_charge_e": -1.78, "atoms'_Hirshfeld_moments_muB": [0.0, 0.0], "moment_of_the_cell_muB": 2.6, "work_function_eV": 4.36, "binding_within_the_cluster_lifted_off_and_frozen_eV": 1.06, "binding_of_that_frozen_cluster_to_the_slab_eV": 9.17, "distance_to_its_periodic_image_ang": 8.0, "atoms_from_its_middle_ang": ["Pd 0.00 1.44 0.00", "Pd 0.00 -1.44 0.00"], "nearest_slab_atoms_ang": ["Ti -1.64 1.49 -1.90", "Ti -1.64 -1.49 -1.90", "Ti 0.90 0.00 -1.91", "Ti 0.91 -2.96 -1.90", "Ti 0.91 2.96 -1.90"]}}, "lone_adatom": {"binding_against_the_free_atom_eV": {"PBEsol": 5.03, "r²SCAN+rVV10": 5.01, "RPBE": 3.99}, "in_PBEsol": {"each_atom's_nearest_in_the_slab_ang": ["Ti 2.54, Ti 2.54, Ti 2.54"], "heights_over_the_clean_slab's_highest_atom_but_H_ang": [1.9], "largest_move_of_a_slab_atom_but_H_ang": 0.03, "bader_charge_e": -0.96, "atoms'_Hirshfeld_moments_muB": [0.1], "moment_of_the_cell_muB": 4.5, "work_function_eV": 4.45}}, "free_atom's_unpaired_electrons": {"PBEsol": 0.0, "r²SCAN+rVV10": 0.0, "RPBE": 0.0}, "bulk_metal_cohesive_energy_eV": {"PBEsol": 4.44, "r²SCAN+rVV10": 4.44, "RPBE": 3.09}, "clean_slab_in_PBEsol": {"work_function_eV": 4.6}, "notes_on_the_results": {"doubts": ["Under the flat cluster, the slab's own moment changed by -5 μB in PBEsol.", "The program questioned the state or energy of the lone adatom in PBEsol (unconfirmed_state), the lone adatom in r²SCAN+rVV10 (unconfirmed_state), the lone adatom in RPBE (unconfirmed_state) and the flat cluster in r²SCAN+rVV10 (unconfirmed_state).", "The clean slab is magnetic in PBEsol, r²SCAN+rVV10 and RPBE, which may be an artefact, and the energies there include whatever of that magnetism the metal quenches."]}, "run_times": ["relaxations with a learned potential, and not DFT, 5 runs (97 to 98 atoms): 1 to 10 s each on one shared H100.", "search for a cluster's structures on the learned potential PET-MAD-S v1.6.0, 2 runs (97 to 98 atoms): 107 to 355 s each on 8 vCPUs (AMD EPYC, Intel Xeon).", "search for a cluster's structures on the learned potential PET-OMat-S v1.0.0, 2 runs (97 to 98 atoms): 126 to 512 s each on 8 vCPUs (AMD EPYC, Intel Xeon).", "PBEsol points of a first look at a cluster, in the DFT code, 5 runs (97 to 98 atoms): 126 to 267 s each on 16 vCPUs (AMD EPYC, Intel Xeon, Intel Xeon 6975P-C).", "PBEsol points of a first look at a cluster (first steps chosen on PET-MAD-S v1.6.0, corrected to them), in the DFT code, 5 runs (97 to 98 atoms): 157 to 357 s each on 16 vCPUs (AMD EPYC, Intel Xeon).", "PBEsol points of a first look at a cluster (first steps chosen on PET-OMat-S v1.0.0, corrected to them), in the DFT code, 7 runs (97 to 98 atoms): 139 to 230 s each on 16 vCPUs (AMD EPYC, AMD EPYC 9755, Intel Xeon).", "PBEsol points that relax a cluster (first steps chosen on PET-OMat-S v1.0.0, corrected to them), in the DFT code, 4 runs (97 to 98 atoms): 454 to 1,129 s each on 16 vCPUs (AMD EPYC, AMD EPYC 9755, Intel Xeon).", "PBEsol points that relax a cluster, with the search for lower states (first steps chosen on PET-MAD-S v1.6.0, corrected to them), in the DFT code, 2 runs (98 atoms): 581 to 1,715 s each on 32 vCPUs (Intel Xeon).", "r²SCAN+rVV10 points that relax a cluster, with the search for lower states (first steps chosen on PET-MAD-S v1.6.0, corrected to them), in the DFT code (98 atoms): 1,647 s on 32 vCPUs (AMD EPYC 9755).", "RPBE points that relax a cluster, with the search for lower states (first steps chosen on PET-MAD-S v1.6.0, corrected to them), in the DFT code (98 atoms): 705 s on 32 vCPUs (Intel Xeon).", "PBEsol single points of a cluster lifted off its slab, with the search for lower states, in the DFT code (2 atoms): 36 s on 8 vCPUs (AMD EPYC 9755).", "r²SCAN+rVV10 relaxation of a clean slab (96 atoms): 1,530 s on 16 vCPUs (AMD EPYC).", "PBEsol relaxation of a clean slab, 2 runs (96 atoms): 63 to 603 s each on 16 vCPUs (AMD EPYC).", "test of whether clusters break a slab's bonds, on the learned potential PET-MAD-S v1.6.0 (100 atoms): 193 s on 4 vCPUs (AMD EPYC).", "test of whether clusters break a slab's bonds, on the learned potential PET-OMat-S v1.0.0 (100 atoms): 143 s on 4 vCPUs (AMD EPYC).", "drawing of a cluster's random starts, 14 runs (97 to 102 atoms): 1 to 6 s each on 4 vCPUs (AMD EPYC, Intel Xeon).", "PBEsol points that relax a cluster, in the DFT code (97 atoms): 112 s on 16 vCPUs (Intel Xeon).", "PBEsol points that relax a cluster, with the search for lower states (first steps chosen on PET-OMat-S v1.0.0, corrected to them), in the DFT code (97 atoms): 1,015 s on 32 vCPUs (AMD EPYC 9755).", "PBEsol points that relax a cluster, with the search for lower states, in the DFT code (97 atoms): 1,117 s on 32 vCPUs (AMD EPYC 9755).", "r²SCAN+rVV10 points that relax a cluster, with the search for lower states (first steps chosen on PET-OMat-S v1.0.0, corrected to them), in the DFT code (97 atoms): 4,183 s on 32 vCPUs (Intel Xeon).", "RPBE relaxation of a clean slab, 2 runs (96 atoms): 60 to 536 s each on 16 vCPUs (AMD EPYC).", "RPBE points that relax a cluster, with the search for lower states (first steps chosen on PET-OMat-S v1.0.0, corrected to them), in the DFT code (97 atoms): 799 s on 32 vCPUs (Intel Xeon).", "PBEsol single point of a clean slab, with the search for lower states, in the DFT code (96 atoms): 667 s on 16 vCPUs (AMD EPYC).", "PBEsol states of a free atom in the DFT code (1 atoms): 21 s on 8 vCPUs (AMD EPYC).", "PBEsol relaxation of a bulk metal in the DFT code (1 atoms): 9 s on 8 vCPUs (AMD EPYC).", "r²SCAN+rVV10 single point of a clean slab, with the search for lower states, in the DFT code (96 atoms): 1,490 s on 16 vCPUs (AMD EPYC).", "r²SCAN+rVV10 states of a free atom in the DFT code (1 atoms): 141 s on 8 vCPUs (AMD EPYC).", "r²SCAN+rVV10 relaxation of a bulk metal in the DFT code (1 atoms): 12 s on 8 vCPUs (AMD EPYC).", "RPBE single point of a clean slab, with the search for lower states, in the DFT code (96 atoms): 552 s on 16 vCPUs (AMD EPYC).", "RPBE states of a free atom in the DFT code (1 atoms): 17 s on 8 vCPUs (AMD EPYC).", "RPBE relaxation of a bulk metal in the DFT code (1 atoms): 14 s on 8 vCPUs (AMD EPYC)."]}